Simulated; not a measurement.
{"material": "Fm-3m Rh(110) on F-43m HoAuSn(110)", "family": "metals on semiconductors and insulators", "design": {"substrate": "HoAuSn", "film": "Rh", "fit": 1}, "method": "One abrupt interface between two stoichiometric slabs in vacuum, at 0 K, with the film strained to the substrate. Indices are on the axes of each space group's standard setting. Each crystal was relaxed beforehand in r²SCAN+rVV10 in VASP. The learned potential PET-MAD ranked its faces and endings, and with D3 chose the arrangement, and but for magnetic metals and some other magnets set the film's thinning and inner displacements and each slab's far face, which DFT holds as they are. r²SCAN+rVV10 in our DFT code (PAW, 480 eV, dipole correction) relaxed up to 6 Å on each side of the interface, and the same atoms of each slab alone, for up to three pairs of endings. The values are those of the pair with the highest work of separation less the cost of its two cuts, which is the potential's less what the bare slabs gain in DFT. Band edges are those of the unstrained bulk crystals in HSE06, plus any spin–orbit shift from r²SCAN in VASP, lined up by the atoms' potentials in each slab's middle, and followed to the interface along any field there.", "check_against_measurements": {"summary": "The barriers were compared with published measurements on 249 pairs, whatever face was measured and with a pair's two barriers related by its measured gap, and were 0.45 eV off for electrons and 0.53 for holes (root mean square), with the largest misses on wide gaps. Their differences between two substrates under one metal beat predicting none, though for electrons only narrowly without the gaps of over 5 eV, but those between two metals on one substrate didn't: they were 0.44 eV off against 0.38, though 70% of those measured at 0.2 eV or more had the right sign. The works were compared with those of 62 pairs, mostly from liquid drops on ceramics or glass and then raised by 28% (the median by which the solid metals' calculated surface energies exceed their liquids' measured surface tensions), and were 0.76 J/m² too high on average, most of all on nitrides, SiC and diamond, and their differences were worse than predicting none (1.04 against 0.54 J/m²). The dipole is unchecked. Where two metals' barriers were calculated to differ by 0.65 eV or more, the measured difference was typically a third of that, so a ranking of metals is the calculation's, and may not hold in real contacts. The 25 electron barriers that were calculated at 0.6 eV or less, with 1.5 eV or more for holes, were 0.5 eV too low on average. About a fifth of the library was added after this comparison: most of its magnets, ordered alloys and semimetals, every crystal of over 24 atoms, and those with Pr, Nd or a noble gas. Eleven electron barriers with those metals, seven of them Cr's, were then 0.77 eV off, or 0.43 without Cr on BN, which was 2.2 eV too low. Three more were stopped unfinished.", "properties": {"electron barrier": {"bar": "missed, with an error in a change of substrate of 0.63 eV, against a bar of 0.40 and 1.31 for predicting no change", "least_change_taken_as_resolved": "0.65 eV"}, "hole barrier": {"bar": "missed, with an error in a change of substrate of 0.80 eV, against a bar of 0.40 and 1.71 for predicting no change", "least_change_taken_as_resolved": "0.8 eV"}}, "failed": {"a barrier's change between two metals on one substrate": "an error of 0.44 eV, against a bar of 0.40 and 0.38 for predicting no change", "work of separation": "an error in a change of 1.04 J/m², against a bar of 0.45 and 0.54 for predicting no change"}}, "known_limit": "Against measurements of liquid metals on crystals with a gap, this method's works of separation did worse than predicting no change. They are those of ideal, clean faces, and can be many times the measured ones, above all on diamond, SiC and nitrides. Where our DFT code holds a lanthanide's 4f shell in the core, it uses pslibrary's PAW files with an added f projector. That projector was set by agreement with VASP, so a repeat in VASP isn't wholly independent.", "warnings": ["The 4f electrons of Ho are held in the core, as for a trivalent atom, by pslibrary's PAW files with an added f projector that was set by agreement with VASP.", "Nothing tests how far the two crystals would react in time, or whether this interface could be grown. Other faces, endings or oxygen contents can give very different values."], "caution": "Some of these results are doubtful; see the notes after them.", "substrate": {"formula": "HoAuSn", "space_group": "F-43m", "lattice_lengths_A": [6.638, 6.638, 6.638], "face": "(110)", "cells_in_the_ending": 1, "outer_planes_before_relaxing": "HoAuSn, HoAuSn at 2.3 Å", "on_the_relaxed_bare_face": "each element's outermost atom lies at a depth of 0.0 Å for Sn, 0.2 Å for Ho and 0.3 Å for Au", "hse06_gap_eV": 0.04, "r2scan_rvv10_gap_without_spin_orbit_coupling_eV": 0.12, "spin_orbit_coupling_included": true, "bare_ionisation_energy_eV": 3.94, "bare_electron_affinity_eV": 3.9}, "film": {"formula": "Rh", "space_group": "Fm-3m", "lattice_lengths_A": [3.795, 3.795, 3.795], "face": "(110)", "cells_in_the_ending": 1, "outer_planes_before_relaxing": "Rh, Rh at 1.3 Å, Rh at 2.7 Å", "note": "The lattice lengths are the unstrained crystal's, and the bare levels the strained film's.", "bare_work_function_eV": 4.52}, "fit": "3 cells of Rh(110) on 1 of HoAuSn(110), with [1-1-2] along [1-10], in 31.2 Å² and 57 atoms; the film is strained by +1.0% and +1.0% in the plane and −0.4% along its normal", "values": {"electron_barrier_eV": 0.16, "hole_barrier_eV": -0.12, "work_of_separation_J_per_m2": 3.89, "shortest_distance_across_A": 2.62, "interface_dipole_eV": 0.46}, "standard_errors": {"electron_barrier_eV": 0.2, "hole_barrier_eV": 0.2, "interface_dipole_eV": 0.2}, "definitions": {"electron_barrier_eV": "The substrate's conduction edge less the Fermi level.", "hole_barrier_eV": "The Fermi level less the substrate's valence edge.", "work_of_separation_J_per_m2": "The energy to part the interface into two relaxed slabs, with the film still strained.", "shortest_distance_across_A": "The shortest distance between an atom of the substrate and one of the film.", "interface_dipole_eV": "How far joining raises the film's levels against the substrate's, from where a common vacuum level puts them.", "standard_errors": "Rough allowances for tied endings, a field in a slab, charge in r²SCAN's bands or a semimetal's gap on the k-mesh. They aren't statistical, and leave out the method's own error."}, "search": ["the learned potential PET-MAD, with D3's dispersion, relaxed 32 placings, and has a work of separation of 3.70 J/m² for this one", "HoAuSn ends, before relaxing and in one cell of its face, in HoAuSn, HoAuSn at 2.3 Å", "the potential has no spin, and was given Y in place of Ho"], "other_endings": [], "bonding": "shortest distance across 2.62 Å (Rh–Ho, the film's atom first); contacts within 1.17 times their covalent radii and 0.7 Å of both atoms' shortest: Rh–Ho 9.6 per nm² at 2.62–3.13 Å, Rh–Sn 16.0 per nm² at 2.65–2.85 Å, Rh–Au 16.0 per nm² at 2.83–3.00 Å", "structure": {"cell_A": [[4.694, 0.0, 0.0], [0.0, 6.638, 0.0], [0.0, 0.0, 48.0]], "symbols": "Ho Au Sn Ho Au Sn Ho Au Sn Ho Au Sn Ho Au Sn Ho Au Sn Ho Au Sn Ho Au Sn Ho Au Sn Ho Au Sn Rh Rh Rh Rh Rh Rh Rh Rh Rh Rh Rh Rh Rh Rh Rh Rh Rh Rh Rh Rh Rh Rh Rh Rh Rh Rh Rh", "substrate_atoms": 30, "positions_from_the_learned_potential_A": [[2.34, 3.34, 7.38], [4.69, 1.53, 7.35], [2.35, 6.6, 7.17], [0.0, 0.02, 9.7], [2.35, 5.0, 9.73], [4.69, 3.35, 9.7], [2.35, 3.32, 12.09], [0.0, 1.66, 12.09], [2.35, 0.0, 12.09], [0.0, 0.0, 14.44], [2.35, 4.98, 14.44], [0.0, 3.32, 14.44], [2.35, 3.32, 16.78], [0.0, 1.66, 16.78], [2.35, 0.0, 16.78], [0.0, 0.0, 19.13], [2.35, 4.98, 19.13], [0.0, 3.32, 19.13], [2.35, 3.32, 21.48], [0.0, 1.66, 21.48], [2.35, 0.0, 21.48], [0.0, 0.0, 23.82], [2.35, 4.98, 23.82], [0.0, 3.32, 23.82], [2.44, 3.37, 26.27], [0.07, 1.72, 26.14], [2.28, 6.61, 26.16], [4.36, 0.09, 28.49], [2.17, 5.03, 28.7], [0.6, 2.86, 28.86], [3.06, 2.75, 40.83], [0.71, 2.75, 39.65], [4.62, 4.97, 38.29], [0.71, 2.75, 36.93], [3.06, 2.75, 35.64], [0.71, 2.75, 34.32], [3.05, 2.76, 32.93], [0.71, 2.72, 31.69], [3.03, 2.72, 30.22], [4.62, 4.96, 40.83], [2.28, 4.96, 39.65], [1.5, 0.54, 38.29], [2.27, 4.96, 36.93], [4.62, 4.96, 35.64], [2.27, 4.96, 34.3], [4.61, 4.97, 32.99], [2.26, 4.97, 31.62], [4.58, 4.92, 30.39], [1.49, 0.54, 40.83], [3.84, 0.54, 39.65], [3.06, 2.75, 38.29], [3.84, 0.54, 36.93], [1.49, 0.54, 35.64], [3.84, 0.54, 34.31], [1.5, 0.53, 32.97], [3.86, 0.55, 31.62], [1.54, 0.58, 30.36]], "relaxed_positions_A": [[2.34, 3.34, 7.38], [4.69, 1.53, 7.35], [2.35, 6.6, 7.17], [0.0, 0.02, 9.7], [2.35, 5.0, 9.73], [4.69, 3.35, 9.7], [2.35, 3.32, 12.09], [0.0, 1.66, 12.09], [2.35, 0.0, 12.09], [0.0, 0.0, 14.44], [2.35, 4.98, 14.44], [0.0, 3.32, 14.44], [2.35, 3.32, 16.78], [0.0, 1.66, 16.78], [2.35, 0.0, 16.78], [0.0, 0.0, 19.13], [2.35, 4.98, 19.13], [0.0, 3.32, 19.13], [2.35, 3.32, 21.48], [0.0, 1.66, 21.48], [2.35, 0.0, 21.48], [0.0, 0.0, 23.82], [2.35, 4.98, 23.82], [0.0, 3.32, 23.82], [2.44, 3.35, 26.26], [0.07, 1.71, 26.11], [2.28, 6.62, 26.15], [4.32, 0.14, 28.49], [2.13, 5.08, 28.6], [0.61, 2.87, 28.82], [3.05, 2.76, 40.79], [0.7, 2.76, 39.61], [4.62, 4.98, 38.25], [0.7, 2.77, 36.89], [3.05, 2.77, 35.6], [0.71, 2.76, 34.28], [3.05, 2.78, 32.9], [0.71, 2.74, 31.65], [3.04, 2.76, 30.2], [4.62, 4.98, 40.79], [2.27, 4.98, 39.61], [1.49, 0.56, 38.25], [2.27, 4.98, 36.89], [4.61, 4.98, 35.6], [2.26, 4.98, 34.26], [4.61, 4.99, 32.95], [2.26, 5.0, 31.58], [4.57, 4.95, 30.34], [1.49, 0.55, 40.79], [3.83, 0.55, 39.61], [3.05, 2.77, 38.25], [3.83, 0.55, 36.89], [1.48, 0.55, 35.6], [3.83, 0.56, 34.27], [1.49, 0.54, 32.93], [3.86, 0.56, 31.56], [1.53, 0.62, 30.3]], "largest_force_eV_per_A": 0.021}, "notes_on_the_results": {"warnings": ["r²SCAN all but closes HoAuSn's gap, so its edges are less sure.", "The Fermi level has reached r²SCAN's own conduction band, whose carriers hold it back, so the barriers are less sure. The edges are read just behind the relaxed atoms.", "A negative barrier's size isn't reliable, since the edges were corrected after the charge had settled, and the k-mesh misses the band's extremum. It means that there is little or no barrier, and that the other is about the gap."]}, "run_times": ["structure search with the learned potential PET-MAD and D3 (57 atoms): 109 s on 16 vCPUs (AMD EPYC).", "r²SCAN+rVV10 potentials and edges of a bulk crystal in our DFT code (3 atoms): 5 s on 16 vCPUs (AMD EPYC).", "HSE06 band edges of a bulk crystal in our DFT code (3 atoms): 20 s on 16 vCPUs (AMD EPYC).", "r²SCAN+rVV10 relaxation of a slab in our DFT code, 3 runs (27 to 57 atoms): 40 to 273 s each on 16 vCPUs (AMD EPYC).", "r²SCAN+rVV10 single point of a slab in our DFT code, 3 runs (27 to 57 atoms): 15 to 242 s each on 16 vCPUs (AMD EPYC, Intel Xeon)."]}